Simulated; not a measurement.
{"material": "amorphous Al₄₅Si₃₆La₁₉ oxide", "family": "silicate, aluminate and oxynitride glasses", "design": {"Al": 45, "Mg": 0, "Sr": 0, "La": 19, "Y": 0, "Sc": 0, "Ta": 0, "Ti": 0, "nitrogen": 0}, "nominal_atomic_percent": {"Al": 16.79, "Si": 13.43, "La": 7.09, "O": 62.69}, "method": "One small cell of this glass, which a learned potential quenched from the melt. r²SCAN in the DFT code relaxed the atoms without spin, in a cell whose volume the potential had set, and HSE06 was run on the result. A gap lies between a cell's highest filled and lowest empty levels at Γ, so tail and defect states count. The formation energy is from the elements' crystals and O₂ and N₂ molecules, with no correction. The quench is many orders of magnitude faster than any real melt's, and the glass has no hydrogen or pores, so a deposited film may be denser or lighter. This composition may crystallise or unmix when it is really melted.", "check_against_measurements": "None of these values has been checked against measurements.", "atoms_in_the_cell": {"Al": 14, "La": 6, "O": 52, "Si": 11}, "shows_crystalline_order": false, "formation_energy_ev_per_atom": -3.181, "r2scan_gap_ev": 3.693, "hse06_gap_ev": 5.294, "relaxation": {"converged": true, "steps": 7, "energy_change_ev": -0.108, "largest_force_left_ev_per_angstrom": 0.031}, "structure_from_the_learned_potential": {"cubic_cell_side_angstrom": 10.445, "positions_angstrom": {"Al": [[7.14, 5.825, 10.328], [6.898, 6.518, 5.688], [0.14, 1.194, 1.577], [2.819, 9.676, 0.545], [2.716, 6.602, 5.514], [9.245, 1.48, 4.785], [7.651, 0.702, 1.386], [3.239, 9.259, 5.078], [0.406, 4.705, 2.604], [3.542, 3.667, 4.03], [1.253, 5.257, 7.603], [8.337, 9.419, 6.299], [4.498, 4.459, 6.681], [1.551, 6.649, 0.394]], "La": [[5.561, 1.179, 6.018], [9.971, 2.269, 8.113], [6.917, 4.076, 3.378], [5.236, 7.902, 8.048], [3.838, 6.687, 2.457], [0.164, 8.579, 2.621]], "O": [[0.215, 8.016, 0.164], [6.772, 5.96, 1.67], [1.529, 3.492, 1.895], [6.071, 10.317, 7.864], [4.996, 3.496, 5.113], [9.769, 7.82, 7.947], [1.849, 10.255, 4.488], [7.597, 2.487, 1.648], [7.962, 0.409, 5.275], [8.698, 10.214, 7.886], [0.881, 6.272, 2.014], [6.458, 0.445, 2.616], [6.272, 6.48, 4.007], [8.448, 6.829, 9.875], [8.274, 5.524, 5.298], [2.55, 7.835, 4.086], [7.309, 0.387, 10.168], [7.95, 4.242, 10.14], [9.225, 0.089, 1.818], [5.719, 5.709, 6.691], [3.56, 10.437, 6.604], [0.125, 1.522, 3.44], [7.619, 2.045, 8.004], [1.413, 0.102, 1.145], [3.283, 9.601, 9.233], [0.238, 4.744, 4.33], [1.117, 6.827, 6.433], [2.671, 7.95, 0.893], [1.588, 3.709, 8.475], [0.254, 1.507, 5.866], [5.703, 6.43, 9.599], [9.216, 4.319, 2.067], [2.522, 2.389, 4.574], [8.652, 3.124, 4.936], [4.154, 3.012, 7.723], [2.114, 1.314, 8.382], [0.723, 6.095, 9.215], [5.803, 8.335, 2.361], [10.194, 4.407, 6.878], [4.689, 9.942, 4.245], [2.865, 5.359, 0.564], [7.131, 8.122, 6.33], [1.33, 9.376, 7.421], [9.886, 2.361, 0.326], [9.881, 8.825, 5.604], [3.281, 2.828, 10.31], [3.746, 7.9, 6.22], [3.162, 5.342, 4.295], [4.123, 10.136, 1.59], [2.935, 5.302, 6.861], [8.459, 7.772, 2.885], [4.096, 3.779, 2.316]], "Si": [[2.603, 10.256, 7.911], [2.929, 3.824, 1.113], [0.358, 8.238, 6.784], [8.689, 3.396, 0.826], [9.898, 7.236, 9.428], [9.514, 4.507, 5.389], [7.397, 0.526, 8.578], [5.236, 9.883, 2.691], [2.878, 2.763, 8.722], [1.35, 1.314, 4.612], [6.991, 7.239, 2.707]]}}, "structure_relaxed_by_dft": {"cubic_cell_side_angstrom": 10.445, "positions_angstrom": {"Al": [[7.106, 5.797, 10.315], [6.911, 6.524, 5.706], [0.123, 1.172, 1.557], [2.814, 9.68, 0.54], [2.714, 6.607, 5.51], [9.259, 1.456, 4.76], [7.633, 0.706, 1.391], [3.237, 9.241, 5.075], [0.42, 4.715, 2.61], [3.542, 3.689, 4.028], [1.253, 5.25, 7.6], [8.367, 9.421, 6.32], [4.507, 4.46, 6.684], [1.513, 6.647, 0.378]], "La": [[5.576, 1.137, 6.005], [9.968, 2.231, 8.109], [6.952, 4.126, 3.39], [5.247, 7.906, 8.087], [3.8, 6.693, 2.424], [0.159, 8.564, 2.648]], "O": [[0.162, 7.969, 0.191], [6.788, 5.97, 1.675], [1.529, 3.5, 1.895], [6.108, 10.341, 7.838], [5.003, 3.497, 5.107], [9.751, 7.864, 7.95], [1.868, 10.258, 4.471], [7.628, 2.492, 1.706], [7.974, 0.397, 5.275], [8.72, 10.266, 7.887], [0.918, 6.281, 2.043], [6.446, 0.437, 2.627], [6.275, 6.478, 4.02], [8.403, 6.809, 9.819], [8.276, 5.508, 5.266], [2.525, 7.838, 4.071], [7.31, 0.399, 10.166], [7.915, 4.214, 10.167], [9.205, 0.083, 1.829], [5.735, 5.707, 6.71], [3.572, 0.001, 6.602], [0.135, 1.502, 3.426], [7.644, 2.078, 8.026], [1.401, 0.11, 1.106], [3.312, 9.614, 9.232], [0.247, 4.725, 4.335], [1.113, 6.839, 6.438], [2.644, 7.949, 0.846], [1.586, 3.711, 8.489], [0.264, 1.501, 5.844], [5.66, 6.415, 9.613], [9.236, 4.35, 2.045], [2.522, 2.401, 4.544], [8.657, 3.105, 4.919], [4.156, 3.029, 7.742], [2.133, 1.315, 8.388], [0.699, 6.099, 9.194], [5.801, 8.331, 2.348], [10.176, 4.406, 6.881], [4.706, 9.91, 4.259], [2.838, 5.351, 0.531], [7.167, 8.116, 6.362], [1.368, 9.375, 7.421], [9.867, 2.353, 0.324], [9.91, 8.844, 5.607], [3.265, 2.806, 10.319], [3.737, 7.895, 6.22], [3.175, 5.364, 4.287], [4.092, 10.109, 1.63], [2.934, 5.296, 6.852], [8.444, 7.779, 2.915], [4.089, 3.818, 2.307]], "Si": [[2.633, 10.263, 7.915], [2.92, 3.828, 1.104], [0.369, 8.25, 6.802], [8.693, 3.394, 0.84], [9.862, 7.225, 9.421], [9.521, 4.486, 5.388], [7.409, 0.558, 8.577], [5.23, 9.871, 2.705], [2.877, 2.772, 8.726], [1.361, 1.314, 4.596], [6.982, 7.243, 2.717]]}}, "run_times": ["a learned potential's quench at 7 K/ps in LAMMPS, 4 melts to a run, 4 runs (402 atoms): 4,800 to 4,900 s each on 4 vCPUs (AMD EPYC).", "a learned potential's quench of 6 small cells in LAMMPS (83 atoms): 316 s on 4 vCPUs (AMD EPYC).", "r²SCAN relaxation, 6 runs (78 to 83 atoms): 39 to 70 s each on 16 vCPUs (AMD EPYC, Intel Xeon).", "r²SCAN single point, 6 runs (78 to 83 atoms): 8 to 12 s each on 16 vCPUs (AMD EPYC, Intel Xeon).", "HSE06 single point, 6 runs (78 to 83 atoms): 13 to 23 s each on 16 vCPUs (AMD EPYC)."]}